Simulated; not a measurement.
{"material": "R-3m SrSn₂As₂(0001) on P6₃/mmc YSF(0001)", "family": "metals on semiconductors and insulators", "design": {"substrate": "YSF", "film": "SrSn2As2", "fit": 1}, "method": "One abrupt interface between two stoichiometric slabs in vacuum, at 0 K, with the film strained to the substrate. Indices are on the axes of each space group's standard setting. Each crystal was relaxed beforehand in r²SCAN+rVV10 in VASP. The learned potential PET-MAD ranked its faces and endings, and with D3 chose the arrangement, and but for magnetic metals and some other magnets set the film's thinning and inner displacements and each slab's far face, which DFT holds as they are. r²SCAN+rVV10 in our DFT code (PAW, 480 eV, dipole correction) relaxed up to 6 Å on each side of the interface, and the same atoms of each slab alone, for up to three pairs of endings. The values are those of the pair with the highest work of separation less the cost of its two cuts, which is the potential's less what the bare slabs gain in DFT. Band edges are those of the unstrained bulk crystals in HSE06, plus any spin–orbit shift from r²SCAN in VASP, lined up by the atoms' potentials in each slab's middle, and followed to the interface along any field there.", "check_against_measurements": {"summary": "The barriers were compared with published measurements on 249 pairs, whatever face was measured and with a pair's two barriers related by its measured gap, and were 0.45 eV off for electrons and 0.53 for holes (root mean square), with the largest misses on wide gaps. Their differences between two substrates under one metal beat predicting none, though for electrons only narrowly without the gaps of over 5 eV, but those between two metals on one substrate didn't: they were 0.44 eV off against 0.38, though 70% of those measured at 0.2 eV or more had the right sign. The works were compared with those of 62 pairs, mostly from liquid drops on ceramics or glass and then raised by 28% (the median by which the solid metals' calculated surface energies exceed their liquids' measured surface tensions), and were 0.76 J/m² too high on average, most of all on nitrides, SiC and diamond, and their differences were worse than predicting none (1.04 against 0.54 J/m²). The dipole is unchecked. Where two metals' barriers were calculated to differ by 0.65 eV or more, the measured difference was typically a third of that, so a ranking of metals is the calculation's, and may not hold in real contacts. The 25 electron barriers that were calculated at 0.6 eV or less, with 1.5 eV or more for holes, were 0.5 eV too low on average. About a fifth of the library was added after this comparison: most of its magnets, ordered alloys and semimetals, every crystal of over 24 atoms, and those with Pr, Nd or a noble gas. Eleven electron barriers with those metals, seven of them Cr's, were then 0.77 eV off, or 0.43 without Cr on BN, which was 2.2 eV too low. Three more were stopped unfinished.", "properties": {"electron barrier": {"bar": "missed, with an error in a change of substrate of 0.63 eV, against a bar of 0.40 and 1.31 for predicting no change", "least_change_taken_as_resolved": "0.65 eV"}, "hole barrier": {"bar": "missed, with an error in a change of substrate of 0.80 eV, against a bar of 0.40 and 1.71 for predicting no change", "least_change_taken_as_resolved": "0.8 eV"}}, "failed": {"a barrier's change between two metals on one substrate": "an error of 0.44 eV, against a bar of 0.40 and 0.38 for predicting no change", "work of separation": "an error in a change of 1.04 J/m², against a bar of 0.45 and 0.54 for predicting no change"}}, "known_limit": "Against measurements of liquid metals on crystals with a gap, this method's works of separation did worse than predicting no change. They are those of ideal, clean faces, and can be many times the measured ones, above all on diamond, SiC and nitrides.", "warnings": ["Nothing tests how far the two crystals would react in time, or whether this interface could be grown. Other faces, endings or oxygen contents can give very different values."], "caution": "Some of these results are doubtful; see the notes after them.", "substrate": {"formula": "YSF", "space_group": "P6_3/mmc", "lattice_lengths_A": [4.027, 4.027, 16.708], "face": "(0001)", "cells_in_the_ending": 2, "outer_planes_before_relaxing": "YF₂, S₂ at 2.7 Å", "on_the_relaxed_bare_face": "each element's outermost atom lies at a depth of 0.0 Å for F, 1.0 Å for Y and 2.8 Å for S", "hse06_gap_eV": 3.53, "r2scan_rvv10_gap_without_spin_orbit_coupling_eV": 2.94, "spin_orbit_coupling_included": true, "bare_ionisation_energy_eV": 7.4, "bare_electron_affinity_eV": 3.86}, "film": {"formula": "SrSn2As2", "space_group": "R-3m", "lattice_lengths_A": [4.23, 4.23, 26.685], "face": "(0001)", "cells_in_the_ending": 1, "outer_planes_before_relaxing": "Sn, As at 1.4 Å", "on_the_relaxed_bare_face": "each element's outermost atom lies at a depth of 0.0 Å for Sn, 1.4 Å for As and 3.5 Å for Sr", "note": "The lattice lengths are the unstrained crystal's, and the bare levels the strained film's.", "bare_work_function_eV": 3.63}, "fit": "2 cells of SrSn₂As₂(0001) on 2 of YSF(0001), with [1-210] along [1-210], in 28.1 Å² and 56 atoms; the film is strained by −4.8% and −4.8% in the plane and +5.5% along its normal", "values": {"electron_barrier_eV": 0.27, "hole_barrier_eV": 3.26, "work_of_separation_J_per_m2": 0.39, "shortest_distance_across_A": 2.98, "interface_dipole_eV": -0.5}, "standard_errors": {"electron_barrier_eV": 0.18, "hole_barrier_eV": 0.18, "interface_dipole_eV": 0.18}, "definitions": {"electron_barrier_eV": "The substrate's conduction edge less the Fermi level.", "hole_barrier_eV": "The Fermi level less the substrate's valence edge.", "work_of_separation_J_per_m2": "The energy to part the interface into two relaxed slabs, with the film still strained.", "shortest_distance_across_A": "The shortest distance between an atom of the substrate and one of the film.", "interface_dipole_eV": "How far joining raises the film's levels against the substrate's, from where a common vacuum level puts them.", "standard_errors": "Rough allowances for tied endings, a field in a slab, charge in r²SCAN's bands or a semimetal's gap on the k-mesh. They aren't statistical, and leave out the method's own error."}, "search": ["the learned potential PET-MAD, with D3's dispersion, relaxed 32 placings, and has a work of separation of 0.49 J/m² for this one", "YSF(0001) is made neutral by a partly filled outer plane, and ends, before relaxing and in 2 cells of its face, in YF₂, S₂ at 2.7 Å", "SrSn₂As₂ ends, before relaxing and in one cell of its face, in Sn, As at 1.4 Å"], "other_endings": [], "bonding": "shortest distance across 2.98 Å (Sn–F, the film's atom first); contacts within 1.17 times their covalent radii and 0.7 Å of both atoms' shortest: Sn–Y 3.6 per nm² at 3.31 Å", "structure": {"cell_A": [[2.013, 3.487, 0.0], [-6.04, 3.487, 0.0], [0.0, 0.0, 57.6]], "symbols": "F Y F S S Y Y S S Y F F Y F F S S Y Y S S Y F F Y F F S S Y Y S S Y F F Sn As Sr As Sn Sn As Sr As Sn Sn As Sr As Sn Sn As Sr As Sn", "substrate_atoms": 36, "positions_from_the_learned_potential_A": [[-0.24, 0.14, 6.94], [-4.26, 4.78, 7.24], [-4.24, 2.47, 6.87], [0.03, 4.63, 9.81], [-4.04, 4.66, 9.75], [1.96, 3.52, 11.27], [-1.96, 3.45, 11.18], [0.0, 2.32, 12.67], [-2.01, 5.81, 12.67], [0.0, 2.32, 15.4], [0.0, 0.0, 15.4], [-2.01, 1.16, 15.4], [-2.01, 5.81, 15.4], [-2.01, 3.49, 15.4], [-4.03, 4.65, 15.4], [0.0, 2.32, 18.14], [-2.01, 5.81, 18.14], [0.0, 0.0, 19.58], [-2.01, 3.49, 19.58], [-2.01, 1.16, 21.02], [-4.03, 4.65, 21.02], [-2.01, 1.16, 23.76], [0.0, 0.0, 23.76], [0.0, 2.32, 23.76], [-4.03, 4.65, 23.76], [-2.01, 3.49, 23.76], [-2.01, 5.81, 23.76], [-0.07, 4.67, 26.55], [-3.99, 4.6, 26.52], [1.98, 3.48, 27.87], [-2.01, 3.46, 28.03], [0.04, 2.28, 29.41], [-2.1, 5.84, 29.53], [-4.22, 4.73, 31.3], [-2.81, 3.91, 32.56], [-3.78, 6.8, 31.87], [-4.91, 5.13, 50.73], [-2.89, 3.97, 49.27], [-2.89, 6.29, 47.25], [-4.91, 5.13, 45.19], [1.13, 3.97, 43.76], [-2.89, 6.3, 41.37], [-4.91, 5.13, 39.93], [-2.91, 3.98, 37.87], [-2.86, 6.28, 35.77], [-4.99, 5.19, 34.51], [-0.88, 5.13, 50.73], [1.14, 3.97, 49.27], [-0.88, 2.81, 47.25], [-0.88, 5.13, 45.19], [-2.89, 3.97, 43.76], [-0.88, 2.81, 41.37], [-0.88, 5.13, 39.93], [1.14, 3.97, 37.85], [-0.93, 2.84, 35.93], [-0.82, 5.11, 34.29]], "relaxed_positions_A": [[-0.24, 0.14, 6.94], [-4.26, 4.78, 7.24], [-4.24, 2.47, 6.87], [0.03, 4.63, 9.81], [-4.04, 4.66, 9.75], [1.96, 3.52, 11.27], [-1.96, 3.45, 11.18], [0.0, 2.32, 12.67], [-2.01, 5.81, 12.67], [0.0, 2.32, 15.4], [0.0, 0.0, 15.4], [-2.01, 1.16, 15.4], [-2.01, 5.81, 15.4], [-2.01, 3.49, 15.4], [-4.03, 4.65, 15.4], [0.0, 2.32, 18.14], [-2.01, 5.81, 18.14], [0.0, 0.0, 19.58], [-2.01, 3.49, 19.58], [-2.01, 1.16, 21.02], [-4.03, 4.65, 21.02], [-2.01, 1.16, 23.76], [0.0, 0.0, 23.76], [0.0, 2.32, 23.76], [-4.03, 4.65, 23.76], [-2.01, 3.49, 23.76], [-2.01, 5.81, 23.76], [-0.09, 4.68, 26.52], [-3.99, 4.61, 26.48], [1.97, 3.5, 27.84], [-2.02, 3.48, 28.03], [0.03, 2.29, 29.35], [-2.13, 5.86, 29.47], [-4.26, 4.76, 31.33], [-2.76, 3.9, 32.4], [-3.83, 6.84, 31.82], [-4.88, 5.12, 50.74], [-2.86, 3.96, 49.28], [-2.87, 6.28, 47.26], [-4.88, 5.12, 45.2], [1.16, 3.96, 43.76], [-2.87, 6.28, 41.38], [-4.88, 5.12, 39.94], [-2.87, 3.96, 37.91], [-2.82, 6.26, 35.8], [-4.94, 5.16, 34.54], [-0.85, 5.12, 50.74], [1.16, 3.96, 49.28], [-0.85, 2.79, 47.26], [-0.86, 5.12, 45.2], [-2.87, 3.96, 43.76], [-0.85, 2.8, 41.38], [-0.86, 5.12, 39.94], [1.16, 3.95, 37.89], [-0.89, 2.82, 35.91], [-0.79, 5.08, 34.3]], "largest_force_eV_per_A": 0.016}, "notes_on_the_results": {"warnings": ["The slab of YSF carries a field, by which its levels are put 0.20 eV lower at the interface than in its middle. The values are less sure for that.", "YSF's bare levels, and so the dipole, are those of its partly filled plane, and may be far from a real surface's. So may the line-up, where the crystals hardly bond.", "SrSn₂As₂ has few states at its Fermi level, which its faces, strain or doping can therefore move, and it's calculated without spin–orbit coupling. On this k-mesh its slab shows a gap of 0.36 eV, within which that level is unsure, and the standard errors allow half of it.", "The joined cell has rearranged, moving an atom of Y in YSF by 2.6 Å, and another search could end elsewhere.", "Alone, the slab of YSF has rearranged, moving an atom of Y by 2.5 Å, much as in the joined cell. Its bare levels are that slab's, and the work is measured against it."]}, "run_times": ["structure search with the learned potential PET-MAD and D3 (56 atoms): 165 s on 16 vCPUs (AMD EPYC).", "r²SCAN+rVV10 potentials and edges of a bulk crystal in our DFT code (12 atoms): 7 s on 16 vCPUs (AMD EPYC).", "HSE06 band edges of a bulk crystal in our DFT code (12 atoms): 9 s on 16 vCPUs (AMD EPYC).", "r²SCAN+rVV10 relaxation of a slab in our DFT code, 3 runs (20 to 56 atoms): 22 to 148 s each on 16 vCPUs (AMD EPYC).", "r²SCAN+rVV10 single point of a slab in our DFT code (56 atoms): 130 s on 60 vCPUs (AMD EPYC).", "r²SCAN+rVV10 single point of a slab in our DFT code, 2 runs (20 to 36 atoms): 77 to 126 s each on 16 vCPUs (AMD EPYC)."]}